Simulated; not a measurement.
{"material": "Fd-3m YRh₂(111) on P-3m1 La₂O₃(0001)", "family": "metals on semiconductors and insulators", "design": {"substrate": "La2O3", "film": "YRh2", "fit": 1}, "method": "One abrupt interface between two stoichiometric slabs in vacuum, at 0 K, with the film strained to the substrate. Indices are on the axes of each space group's standard setting. Each crystal was relaxed beforehand in r²SCAN+rVV10 in VASP. The learned potential PET-MAD ranked its faces and endings, and with D3 chose the arrangement, and but for magnetic metals and some other magnets set the film's thinning and inner displacements and each slab's far face, which DFT holds as they are. r²SCAN+rVV10 in our DFT code (PAW, 480 eV, dipole correction) relaxed up to 6 Å on each side of the interface, and the same atoms of each slab alone, for up to three pairs of endings. The values are those of the pair with the highest work of separation less the cost of its two cuts, which is the potential's less what the bare slabs gain in DFT. Band edges are those of the unstrained bulk crystals in HSE06, plus any spin–orbit shift from r²SCAN in VASP, lined up by the atoms' potentials in each slab's middle, and followed to the interface along any field there.", "check_against_measurements": {"summary": "The barriers were compared with published measurements on 249 pairs, whatever face was measured and with a pair's two barriers related by its measured gap, and were 0.45 eV off for electrons and 0.53 for holes (root mean square), with the largest misses on wide gaps. Their differences between two substrates under one metal beat predicting none, though for electrons only narrowly without the gaps of over 5 eV, but those between two metals on one substrate didn't: they were 0.44 eV off against 0.38, though 70% of those measured at 0.2 eV or more had the right sign. The works were compared with those of 62 pairs, mostly from liquid drops on ceramics or glass and then raised by 28% (the median by which the solid metals' calculated surface energies exceed their liquids' measured surface tensions), and were 0.76 J/m² too high on average, most of all on nitrides, SiC and diamond, and their differences were worse than predicting none (1.04 against 0.54 J/m²). The dipole is unchecked. Where two metals' barriers were calculated to differ by 0.65 eV or more, the measured difference was typically a third of that, so a ranking of metals is the calculation's, and may not hold in real contacts. The 25 electron barriers that were calculated at 0.6 eV or less, with 1.5 eV or more for holes, were 0.5 eV too low on average. About a fifth of the library was added after this comparison: most of its magnets, ordered alloys and semimetals, every crystal of over 24 atoms, and those with Pr, Nd or a noble gas. Eleven electron barriers with those metals, seven of them Cr's, were then 0.77 eV off, or 0.43 without Cr on BN, which was 2.2 eV too low. Three more were stopped unfinished.", "properties": {"electron barrier": {"bar": "missed, with an error in a change of substrate of 0.63 eV, against a bar of 0.40 and 1.31 for predicting no change", "least_change_taken_as_resolved": "0.65 eV"}, "hole barrier": {"bar": "missed, with an error in a change of substrate of 0.80 eV, against a bar of 0.40 and 1.71 for predicting no change", "least_change_taken_as_resolved": "0.8 eV"}}, "failed": {"a barrier's change between two metals on one substrate": "an error of 0.44 eV, against a bar of 0.40 and 0.38 for predicting no change", "work of separation": "an error in a change of 1.04 J/m², against a bar of 0.45 and 0.54 for predicting no change"}}, "known_limit": "Against measurements of liquid metals on crystals with a gap, this method's works of separation did worse than predicting no change. They are those of ideal, clean faces, and can be many times the measured ones, above all on diamond, SiC and nitrides.", "warnings": ["Nothing tests how far the two crystals would react in time, or whether this interface could be grown. Other faces, endings or oxygen contents can give very different values."], "substrate": {"formula": "La2O3", "space_group": "P-3m1", "lattice_lengths_A": [3.924, 3.924, 6.077], "face": "(0001)", "cells_in_the_ending": 1, "outer_planes_before_relaxing": "O, La at 0.7 Å, O at 2.1 Å", "on_the_relaxed_bare_face": "each element's outermost atom lies at a depth of 0.0 Å for O and 0.6 Å for La", "hse06_gap_eV": 5.27, "r2scan_rvv10_gap_without_spin_orbit_coupling_eV": 4.18, "spin_orbit_coupling_included": true, "bare_ionisation_energy_eV": 6.37, "bare_electron_affinity_eV": 1.09}, "film": {"formula": "YRh2", "space_group": "Fd-3m", "lattice_lengths_A": [7.482, 7.482, 7.482], "face": "(111)", "cells_in_the_ending": 1, "outer_planes_before_relaxing": "Rh, Y at 0.5 Å, Rh₃ at 2.2 Å", "on_the_relaxed_bare_face": "each element's outermost atom lies at a depth of 0.0 Å for Rh and 0.4 Å for Y", "note": "The lattice lengths are the unstrained crystal's, and the bare levels the strained film's.", "bare_work_function_eV": 3.39}, "fit": "4 cells of YRh₂(111) on 7 of La₂O₃(0001), with [01-1] along [5-4-10], in 93.3 Å² and 177 atoms; the film is strained by −1.9% and −1.9% in the plane and +1.8% along its normal", "values": {"electron_barrier_eV": 1.51, "hole_barrier_eV": 3.76, "work_of_separation_J_per_m2": 1.61, "shortest_distance_across_A": 2.11, "interface_dipole_eV": 0.79}, "standard_errors": {}, "definitions": {"electron_barrier_eV": "The substrate's conduction edge less the Fermi level.", "hole_barrier_eV": "The Fermi level less the substrate's valence edge.", "work_of_separation_J_per_m2": "The energy to part the interface into two relaxed slabs, with the film still strained.", "shortest_distance_across_A": "The shortest distance between an atom of the substrate and one of the film.", "interface_dipole_eV": "How far joining raises the film's levels against the substrate's, from where a common vacuum level puts them."}, "search": ["the learned potential PET-MAD, with D3's dispersion, relaxed 48 placings of 3 pairs of endings, and has a work of separation of 1.77 J/m² for this one", "La₂O₃ ends, before relaxing and in one cell of its face, in O, La at 0.7 Å, O at 2.1 Å", "YRh₂ ends, before relaxing and in one cell of its face, in Rh, Y at 0.5 Å, Rh₃ at 2.2 Å"], "other_endings": ["in the same DFT with YRh₂ ending in Y, Rh at 0.5 Å, Y at 1.1 Å, Rh₃ at 2.7 Å, which ranks 0.45 J/m² behind: electron barrier 1.48 eV, hole barrier 3.79 eV, dipole +1.04 eV and work of separation 1.32 J/m², with a bare work function of 3.61 eV for YRh₂ and Y–O nearest across (its joined cell's furthest atom, of O, moved 1.05 Å)", "in the same DFT with YRh₂ ending in Y, Rh₃ at 1.6 Å, which ranks 0.52 J/m² behind: electron barrier 1.12 eV, hole barrier 4.16 eV, dipole +0.19 eV and work of separation 1.10 J/m², with a bare work function of 2.40 eV for YRh₂ and Y–O nearest across (its joined cell's furthest atom, of O, moved 0.93 Å)"], "bonding": "shortest distance across 2.11 Å (Rh–O, the film's atom first); contacts within 1.17 times their covalent radii and 0.7 Å of both atoms' shortest: Rh–O 4.3 per nm² at 2.11–2.23 Å, Y–O 5.4 per nm² at 2.20–2.48 Å, Rh–La 2.1 per nm² at 2.59–2.68 Å", "structure": {"cell_A": [[-1.962, 10.195, 0.0], [-7.848, -6.797, 0.0], [0.0, 0.0, 44.8]], "symbols": "O La O La O O La O La O O La O La O O La O La O O La O La O O La O La O O La O La O O La O La O O La O La O O La O La O O La O La O O La O La O O La O La O O La O La O O La O La O O La O La O O La O La O O La O La O O La O La O O La O La O O La O La O Y Rh Rh Rh Y Rh Y Rh Rh Rh Y Rh Y Rh Rh Rh Y Rh Y Rh Rh Rh Y Rh Y Rh Rh Rh Y Rh Y Rh Rh Rh Y Rh Y Rh Rh Rh Y Rh Y Rh Rh Rh Y Rh Y Rh Rh Rh Y Rh Y Rh Rh Rh Y Rh Y Rh Rh Rh Y Rh Y Rh Rh Rh Y Rh", "substrate_atoms": 105, "positions_from_the_learned_potential_A": [[-5.89, -1.14, 7.04], [-3.93, -2.27, 7.66], [-5.88, -3.39, 9.2], [-5.89, -1.13, 10.69], [-3.92, -2.26, 11.37], [-5.89, -1.13, 13.13], [-3.92, -2.27, 13.79], [-5.89, -3.4, 15.28], [-5.89, -1.13, 16.77], [-3.92, -2.27, 17.43], [-5.87, -1.15, 19.44], [-3.86, -2.3, 19.83], [-5.59, -3.58, 21.44], [-5.93, -1.1, 22.5], [-4.07, -2.0, 23.67], [-7.85, 2.26, 7.04], [-5.89, 1.13, 7.66], [-7.85, 0.01, 9.2], [-7.85, 2.26, 10.69], [-5.88, 1.13, 11.37], [-7.85, 2.27, 13.13], [-5.89, 1.13, 13.79], [-7.85, 0.0, 15.28], [-7.85, 2.27, 16.77], [-5.89, 1.13, 17.43], [-7.89, 2.29, 19.14], [-5.93, 1.24, 19.84], [-7.78, 0.3, 21.3], [-7.8, 2.23, 22.88], [-5.84, 1.0, 23.47], [-3.93, 2.26, 7.04], [-1.96, 1.13, 7.66], [-3.92, 0.01, 9.2], [-3.93, 2.26, 10.69], [-1.96, 1.13, 11.37], [-3.92, 2.27, 13.13], [-1.96, 1.13, 13.79], [-3.92, 0.0, 15.28], [-3.92, 2.27, 16.77], [-1.96, 1.13, 17.43], [-3.92, 2.24, 19.15], [-2.03, 1.13, 19.9], [-3.69, 0.09, 21.54], [-3.75, 2.1, 23.2], [-1.57, 1.33, 23.99], [-5.89, 5.66, 7.04], [-3.93, 4.53, 7.66], [-5.88, 3.4, 9.2], [-5.89, 5.66, 10.69], [-3.92, 4.53, 11.37], [-5.89, 5.66, 13.13], [-3.92, 4.53, 13.79], [-5.89, 3.4, 15.28], [-5.89, 5.66, 16.77], [-3.92, 4.53, 17.43], [-5.85, 5.69, 19.17], [-3.98, 4.44, 19.89], [-6.03, 3.38, 21.22], [-5.86, 5.91, 22.96], [-4.48, 4.25, 23.97], [-7.85, -4.53, 7.04], [-7.85, 4.53, 7.66], [-7.85, -6.79, 9.2], [-7.85, -4.53, 10.69], [-7.85, 4.53, 11.37], [-7.85, -4.53, 13.13], [-7.85, 4.53, 13.79], [0.0, 0.0, 15.28], [-7.85, -4.53, 16.77], [-7.85, 4.53, 17.43], [-7.88, -4.5, 19.37], [-7.78, 4.53, 19.83], [-9.71, 3.39, 21.62], [-7.53, -4.61, 22.8], [-7.55, 4.48, 23.9], [-1.96, 5.66, 7.04], [-7.85, -2.27, 7.66], [-1.96, 3.4, 9.2], [-1.96, 5.66, 10.69], [-7.85, -2.26, 11.37], [-1.96, 5.66, 13.13], [-7.85, -2.27, 13.79], [-1.96, 3.4, 15.28], [-1.96, 5.66, 16.77], [-7.85, -2.27, 17.43], [-1.99, 5.65, 19.3], [-7.89, -2.25, 19.88], [-2.48, 3.28, 21.55], [-2.1, 5.45, 22.9], [-7.9, -2.33, 22.5], [-1.96, -1.14, 7.04], [-1.96, 7.92, 7.66], [-3.92, 6.8, 9.2], [-1.96, -1.13, 10.69], [-1.96, 7.93, 11.37], [-1.96, -1.13, 13.13], [-1.96, 7.93, 13.79], [-3.92, 6.8, 15.28], [-1.96, -1.13, 16.77], [-1.96, 7.93, 17.43], [-1.92, -1.14, 19.25], [-1.91, 7.92, 19.87], [-3.94, 6.76, 21.63], [-1.86, -1.15, 22.97], [-1.86, 7.73, 23.66], [-4.78, 6.84, 37.76], [-8.2, 0.88, 36.33], [-2.34, 5.96, 36.34], [-2.83, 8.55, 36.34], [-4.79, 6.83, 34.61], [-1.85, 7.39, 34.23], [-2.83, 4.56, 33.59], [-3.32, 7.11, 31.96], [-5.28, 5.41, 31.96], [-8.71, -0.54, 31.96], [-2.84, 4.58, 30.31], [-4.82, 6.85, 29.75], [-1.84, 7.38, 29.16], [-4.32, -3.71, 27.54], [-2.34, -1.96, 27.45], [-3.82, 5.71, 27.63], [-1.8, 7.5, 25.85], [-5.96, -4.15, 25.39], [-7.72, -1.66, 37.76], [-3.29, -0.82, 36.33], [-5.28, -2.54, 36.34], [-5.77, 0.05, 36.34], [-7.73, -1.67, 34.61], [-4.79, -1.1, 34.23], [-5.77, -3.94, 33.59], [-6.26, -1.39, 31.96], [-8.22, -3.09, 31.96], [-3.81, -2.24, 31.96], [-5.76, -3.93, 30.31], [-7.73, -1.67, 29.77], [-4.8, -1.12, 29.11], [-1.35, 4.92, 27.49], [-7.19, -0.28, 27.56], [-6.77, -2.8, 27.45], [-4.55, -1.41, 25.77], [-2.96, 4.62, 25.42], [-3.8, 1.74, 37.76], [-7.22, -4.21, 36.33], [-1.36, 0.86, 36.34], [-1.85, 3.45, 36.34], [-3.81, 1.73, 34.61], [-0.87, 2.29, 34.23], [-1.85, -0.54, 33.59], [-2.34, 2.01, 31.96], [-4.3, 0.31, 31.96], [-7.73, -5.64, 31.96], [-1.85, -0.55, 30.32], [-3.82, 1.75, 29.8], [-0.86, 2.33, 29.22], [-5.24, 1.47, 27.56], [-3.32, 3.17, 27.63], [-2.82, 0.59, 27.72], [-1.04, 2.41, 25.96], [-6.52, 1.04, 25.43], [-8.71, 3.44, 37.76], [-4.27, 4.28, 36.33], [-6.26, 2.56, 36.34], [-6.75, 5.15, 36.34], [-8.71, 3.43, 34.61], [-5.77, 3.99, 34.23], [-6.75, 1.16, 33.59], [-7.24, 3.71, 31.96], [-9.2, 2.01, 31.96], [-4.79, 2.86, 31.96], [-6.74, 1.15, 30.29], [-8.69, 3.4, 29.79], [-5.79, 3.98, 29.13], [-0.38, -0.29, 27.67], [-6.31, -5.37, 27.66], [-7.73, 2.26, 27.52], [-5.97, 3.91, 25.75], [-1.85, -0.3, 25.47]], "relaxed_positions_A": [[-5.89, -1.14, 7.04], [-3.93, -2.27, 7.66], [-5.88, -3.39, 9.2], [-5.89, -1.13, 10.69], [-3.92, -2.26, 11.37], [-5.89, -1.13, 13.13], [-3.92, -2.27, 13.79], [-5.89, -3.4, 15.28], [-5.89, -1.13, 16.77], [-3.92, -2.27, 17.43], [-5.87, -1.16, 19.36], [-3.86, -2.29, 19.86], [-5.58, -3.56, 21.42], [-5.95, -1.1, 22.59], [-4.06, -2.0, 23.67], [-7.85, 2.26, 7.04], [-5.89, 1.13, 7.66], [-7.85, 0.01, 9.2], [-7.85, 2.26, 10.69], [-5.88, 1.13, 11.37], [-7.85, 2.27, 13.13], [-5.89, 1.13, 13.79], [-7.85, 0.0, 15.28], [-7.85, 2.27, 16.77], [-5.89, 1.13, 17.43], [-7.89, 2.28, 19.14], [-5.92, 1.22, 19.88], [-7.78, 0.28, 21.26], [-7.81, 2.23, 22.9], [-5.84, 1.04, 23.39], [-3.93, 2.26, 7.04], [-1.96, 1.13, 7.66], [-3.92, 0.01, 9.2], [-3.93, 2.26, 10.69], [-1.96, 1.13, 11.37], [-3.92, 2.27, 13.13], [-1.96, 1.13, 13.79], [-3.92, 0.0, 15.28], [-3.92, 2.27, 16.77], [-1.96, 1.13, 17.43], [-3.93, 2.24, 19.14], [-2.03, 1.14, 19.92], [-3.73, 0.05, 21.47], [-3.75, 2.1, 23.21], [-1.58, 1.32, 23.96], [-5.89, 5.66, 7.04], [-3.93, 4.53, 7.66], [-5.88, 3.4, 9.2], [-5.89, 5.66, 10.69], [-3.92, 4.53, 11.37], [-5.89, 5.66, 13.13], [-3.92, 4.53, 13.79], [-5.89, 3.4, 15.28], [-5.89, 5.66, 16.77], [-3.92, 4.53, 17.43], [-5.86, 5.69, 19.16], [-3.99, 4.45, 19.91], [-6.02, 3.39, 21.19], [-5.87, 5.9, 22.97], [-4.51, 4.22, 23.95], [-7.85, -4.53, 7.04], [-7.85, 4.53, 7.66], [-7.85, -6.79, 9.2], [-7.85, -4.53, 10.69], [-7.85, 4.53, 11.37], [-7.85, -4.53, 13.13], [-7.85, 4.53, 13.79], [0.0, 0.0, 15.28], [-7.85, -4.53, 16.77], [-7.85, 4.53, 17.43], [-7.88, -4.49, 19.34], [-7.78, 4.53, 19.86], [-9.7, 3.39, 21.57], [-7.53, -4.61, 22.83], [-7.54, 4.44, 23.87], [-1.96, 5.66, 7.04], [-7.85, -2.27, 7.66], [-1.96, 3.4, 9.2], [-1.96, 5.66, 10.69], [-7.85, -2.26, 11.37], [-1.96, 5.66, 13.13], [-7.85, -2.27, 13.79], [-1.96, 3.4, 15.28], [-1.96, 5.66, 16.77], [-7.85, -2.27, 17.43], [-1.98, 5.64, 19.28], [-7.88, -2.23, 19.91], [-2.48, 3.24, 21.52], [-2.11, 5.42, 22.95], [-7.91, -2.33, 22.48], [-1.96, -1.14, 7.04], [-1.96, 7.92, 7.66], [-3.92, 6.8, 9.2], [-1.96, -1.13, 10.69], [-1.96, 7.93, 11.37], [-1.96, -1.13, 13.13], [-1.96, 7.93, 13.79], [-3.92, 6.8, 15.28], [-1.96, -1.13, 16.77], [-1.96, 7.93, 17.43], [-1.92, -1.14, 19.24], [-1.91, 7.92, 19.9], [-3.98, 6.74, 21.59], [-1.86, -1.15, 23.0], [-1.87, 7.72, 23.65], [-4.78, 6.82, 37.73], [-8.2, 0.86, 36.3], [-2.34, 5.94, 36.31], [-2.83, 8.53, 36.31], [-4.79, 6.81, 34.58], [-1.85, 7.37, 34.2], [-2.83, 4.54, 33.56], [-3.32, 7.09, 31.93], [-5.28, 5.39, 31.93], [-8.71, -0.56, 31.93], [-2.84, 4.56, 30.29], [-4.81, 6.82, 29.73], [-1.84, 7.37, 29.13], [-4.31, -3.72, 27.53], [-2.34, -1.98, 27.48], [-3.81, 5.68, 27.62], [-1.8, 7.5, 25.83], [-5.98, -4.17, 25.37], [-7.72, -1.68, 37.73], [-3.29, -0.83, 36.3], [-5.28, -2.55, 36.31], [-5.77, 0.03, 36.31], [-7.73, -1.69, 34.58], [-4.79, -1.12, 34.2], [-5.77, -3.95, 33.56], [-6.26, -1.41, 31.93], [-8.22, -3.1, 31.93], [-3.81, -2.25, 31.93], [-5.76, -3.95, 30.28], [-7.72, -1.68, 29.74], [-4.79, -1.13, 29.1], [-1.34, 4.89, 27.48], [-7.19, -0.28, 27.56], [-6.76, -2.81, 27.46], [-4.54, -1.42, 25.77], [-2.91, 4.61, 25.38], [-3.8, 1.72, 37.73], [-7.22, -4.23, 36.3], [-1.36, 0.84, 36.31], [-1.85, 3.43, 36.31], [-3.81, 1.71, 34.58], [-0.87, 2.28, 34.2], [-1.85, -0.56, 33.56], [-2.34, 1.99, 31.93], [-4.3, 0.29, 31.93], [-7.73, -5.65, 31.93], [-1.85, -0.56, 30.29], [-3.82, 1.73, 29.77], [-0.85, 2.31, 29.2], [-5.25, 1.44, 27.58], [-3.31, 3.16, 27.63], [-2.81, 0.58, 27.7], [-1.03, 2.38, 25.94], [-6.51, 1.03, 25.39], [-8.71, 3.42, 37.73], [-4.27, 4.26, 36.3], [-6.26, 2.54, 36.31], [-6.75, 5.13, 36.31], [-8.71, 3.41, 34.58], [-5.77, 3.98, 34.2], [-6.75, 1.14, 33.56], [-7.24, 3.69, 31.93], [-9.2, 1.99, 31.93], [-4.79, 2.84, 31.93], [-6.74, 1.14, 30.28], [-8.69, 3.39, 29.77], [-5.78, 3.96, 29.11], [-0.37, -0.29, 27.65], [-6.29, -5.38, 27.66], [-7.73, 2.25, 27.54], [-5.99, 3.9, 25.72], [-1.85, -0.32, 25.45]], "largest_force_eV_per_A": 0.073}, "run_times": ["structure search with the learned potential PET-MAD and D3 (177 atoms): 233 s on 16 vCPUs (Intel Xeon).", "r²SCAN+rVV10 potentials and edges of a bulk crystal in our DFT code (5 atoms): 6 s on 16 vCPUs (AMD EPYC).", "HSE06 band edges of a bulk crystal in our DFT code (5 atoms): 7 s on 16 vCPUs (AMD EPYC).", "r²SCAN+rVV10 relaxation of a slab in our DFT code (177 atoms): 2,373 s on 16 vCPUs (AMD EPYC).", "r²SCAN+rVV10 single point of a slab in our DFT code, 3 runs (177 atoms): 244 to 570 s each on 60 vCPUs (AMD EPYC, Intel Xeon).", "r²SCAN+rVV10 relaxation of a slab in our DFT code, 4 runs (72 to 177 atoms): 44 to 1,431 s each on 16 vCPUs (AMD EPYC, Intel Xeon).", "r²SCAN+rVV10 single point of a slab in our DFT code, 2 runs (72 to 105 atoms): 49 to 139 s each on 16 vCPUs (AMD EPYC, Intel Xeon).", "r²SCAN+rVV10 relaxation of a slab in our DFT code, 2 runs (72 atoms): 375 to 507 s each on 16 vCPUs (AMD EPYC, Intel Xeon).", "r²SCAN+rVV10 single point of a slab in our DFT code, 2 runs (72 atoms): 309 to 337 s each on 16 vCPUs (AMD EPYC)."]}